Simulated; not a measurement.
{"formula": "Cs4P3", "space_group": "Cmcm", "property": "effective masses", "method": {"name": "r²SCAN+rVV10 without spin–orbit coupling or phonons, as the bare bands' conductivity masses, averaged over each edge's carriers at 300 K", "program": "The DFT code and BoltzTraP2 26.3.1"}, "notes": ["A carrier's mass is the harmonic mean over directions.", "The distance to the next band is the least at one k-point, among the states within 0.1 eV of the edge.", "The moments are held in their order, which a real crystal may have lost at 300 K. Another order, even of nearly the same energy, can halve or double a heavy mass.", "Values are capped at 50 mₑ. A heavier mass is only rough, and the interpolation's noise can make it far too light.", "Coordinates of k are in the reciprocal axes of the conventional cell.", "The remaining notes are on the crystal's structure and ground state.", "r²SCAN+rVV10 can choose the wrong magnetic order, or give one to a crystal that really has none."], "caution": "Some of these results are doubtful; see the notes after them.", "structure": {"cell": {"a": 5.536, "b": 12.06, "c": 15.305}, "sites": [["Cs", "4a", 0, 0, 0], ["Cs", "4c", 0, 0.0207, 0.25], ["Cs", "8f", 0, 0.3134, 0.1145], ["P", "4c", 0, 0.7159, 0.25], ["P", "8f", 0, 0.3739, 0.6264]], "relaxed_in": "r²SCAN+rVV10", "starting_structure": "a guess, made by putting other elements into another crystal's structure, and relaxing or resizing it with learned potentials"}, "values": {"electron_mass_mₑ": 5.9, "electron_masses_by_direction_mₑ": {"along c": 3.7, "along a": 4.4, "along b": "over 50"}, "electron_density_of_states_mass_mₑ": 7.4, "effective_density_of_conduction_states_at_300_K_per_cm3": 5.1e+20, "conduction_bottom_at": "near k = (0.57, 0, 0.5)", "distance_to_the_next_conduction_band_of_its_spin_eV": 0.69, "hole_mass_mₑ": 3.7, "hole_masses_by_direction_mₑ": {"along a": 3.0, "along c": 3.1, "along b": 6.2}, "hole_density_of_states_mass_mₑ": 3.6, "effective_density_of_valence_states_at_300_K_per_cm3": 1.7e+20, "valence_top_at": "zone-boundary point k = (0, 1, 0.5)", "distance_to_the_next_valence_band_of_its_spin_eV": 0.56}, "ground_state": {"method": "r²SCAN+rVV10", "program": "dft", "energy_above_hull_meV_per_atom": 1, "magnetic_order": "antiferromagnetic"}, "notes_on_the_results": {"notes": ["The conduction band comes within 0.02 eV of its bottom at the zone-boundary point k = (0.5, 0.5, 0.5) too.", "Electrons, whose edge lies at a point near k = (0.57, 0, 0.5): 3.74 mₑ along c, 4.37 along a and 110 along b, with a harmonic mean of 5.94. Their band comes within 0.02 eV of that edge at the zone-boundary point k = (0.5, 0.5, 0.5). Their density-of-states mass, with all bands and valleys, is 7.43 mₑ. At the edge's own wavevector, the next band of its spin lies 1.40 eV higher. Among the states within 0.1 eV of the edge, that vertical distance falls to about 0.69 eV.", "The gap of these bands, 0.45 eV, is well under HSE06's, 0.85, so their edges may be other states than the real ones, or have other shapes.", "The remaining notes are on the crystal's structure and ground state.", "In r²SCAN+rVV10, a gap as narrow as this crystal's is often half the real one, or less."], "on_the_method": {"known_error": "We have no test on magnets or on bands as narrow as its electrons' and holes', whose masses depend strongly on the functional, and whose real carriers often hop as small polarons."}}, "run_times": {"this_property": ["r²SCAN+rVV10 single point with band energies, 6 runs (14 atoms, 80 k-points, spin-polarised): from 12 s (bands at 1 k-point) to 3.0 min (bands at 320 k-points) on 16 vCPUs, summing to 7.1 min.", "BoltzTraP2, band interpolation and Boltzmann transport (14 atoms, 4 bands, 375 irreducible k-points): 4 s on 4 vCPUs (Intel Xeon).", "Together these used 1.9 vCPU-hours."]}}